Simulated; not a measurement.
{"title": "Electromigration barriers: the Al antisite with a vacancy in Cu2Al3", "crystal": {"formula": "Cu2Al3", "structure": "D513", "space group": "P-3m1 (164)", "r²SCAN conventional cell's edges in Å, and its angles": [4.102, 4.102, 4.992, 90.0, 90.0, 120.0]}, "method": "Plane-wave PAW DFT in our DFT code, in a periodic cell of 135 sites, at the perfect crystal's lattice at 0 K, with no spin–orbit coupling or zero-point energy. The learned potential PET-MAD proposed the starting structures, and gives none of the values. Structures and vibrations are r²SCAN's, without spin, with 0.25 eV of Gaussian smearing and k-points about 0.26 Å⁻¹ apart. Energies are single points on an interpolated mesh that is three times as fine, extrapolated from 0.15 eV of smearing to none, each with a search for lower electronic and magnetic states at 0.29 Å⁻¹. PBEsol and RPBE take those structures, scaled to their own volumes of the crystal. The smooth cutoff's middle is 450 eV in r²SCAN and 360 eV in the others. Each energy is corrected to zero pressure, by r²SCAN's stress and bulk modulus. The vibrations of form 2, form 7, form 3, form 6, form 5, the saddle of hop 3 and the saddle of hop 7 were run separately, in 123 minutes on an H100, and aren't among its listed runs.", "lab_check": "This method missed its lab check. The main method differed from the measured values of 12 energies of vacancies' formation and migration by 12% on average; 5 elements' activation energies of self-diffusion by 3% on average; 5 elements' diffusion coefficients at high temperatures by a factor of 6.9 on average (all too low); 7 tracers' activation energies in compounds by 27% on average (5 too high); and 4 tracers' diffusion coefficients in compounds by a factor of 110 on average (all too low). Those are in Al, Co, Cu, Mo, MoSi2, Ni2Si, Ni3Al, NiAl, TiAl and W, and we found no firm value for Ru, Rh or Ir. Only the compounds' tracers were outside our limits. Compounds were taken as exactly stoichiometric, though a slight excess of one element can move their energies by more than these misses.", "our_tests": "In r²SCAN, in five or six crystals of high symmetry, cells of over twice the size moved 24 single defects' formation energies by 2% on average (0.13 eV at most), and 10 vacancies' barriers by 2% (0.08 eV). One of those cells' 9 searches for an interstitial missed its lowest form, by 0.2 eV. Denser k-points moved such energies by under 1% on average, and prefactors by up to threefold. A second search, on another potential, repeated 20 of 20 defects' barriers, and VASP's single points differed on 13 by under 1% on average (0.04 eV at most). A search can still miss a lower form or route. ", "about": "As this defect travels it carries 1 Al atom with it and 2 Cu atoms the other way. A migration barrier is the highest saddle of the lowest route found on which the defect advances without end, over the lowest form that has the same atoms, which needn't lie on that route. How much it carries depends on its number too, so the activation energy adds its formation energy, with atoms taken from or given to the bulk. That is an effective energy at 300 °C, with the chemical potentials that the bulk's single defects set at the exact composition. Rates are from classical harmonic transition-state theory, with the forms in equilibrium with each other, and are poor for barriers under about 0.15 eV. All methods use r²SCAN's vibrations of all the free atoms, in which any mode under 1.0 THz counts as that, but for a saddle's unstable one. Diffusion is that of a walk on the listed hops. A hop with no prefactor of its own takes that of r²SCAN's limiting one, and a form with no vibrations of its own takes the entropy of r²SCAN's lowest. The walk's count of parallel paths can be threefold off. The temperatures stand for a working chip, an accelerated test and the hottest step in making its wiring, at zero pressure. The current's force isn't calculated here. Lengths are in Å, volumes in Å³, charges in e and moments in μB. Directions have three indices. Bader charges are rough, and are left out where the program found their basins unstable.", "search": {"about": "The potential tried hops of near atoms of either element into an empty site, and of two in a chain where one alone fell back. The defect had to stay within about 5 Å across, with at most three further misplaced atoms or empty sites. It sought no saddle over 7 eV. r²SCAN screened the likely hops by single points, and refined the lowest routes by climbing-image elastic bands.", "on the potential": {"forms": 312, "elastic bands": 769}, "in r²SCAN": {"single points": 51, "relaxations": 14, "elastic bands": 16}}, "effective formation energy of its lowest form, eV": {"r²SCAN": 1.59, "PBEsol": 1.43, "RPBE": 1.16, "spread": "0.43 eV, or 31% of their mean size"}, "binding energy of form 1 against its parts far apart (Cu vacancy and Al on Cu's site), in eV, positive if bound": {"r²SCAN": 0.18, "PBEsol": 0.19, "RPBE": 0.17}, "supercell": [[6.1526, -10.6565, 0.0], [-6.1526, -10.6565, 0.0], [0.0, 0.0, -14.975]], "perfect crystal, in r²SCAN": {"Al": {"mean Bader charge": 1.52, "mean Bader volume": 8.97}, "Cu": {"mean Bader charge": -2.29, "mean Bader volume": 22.9}}, "forms, with energies over each method's lowest": [{"form": 1, "energy, eV": {"r²SCAN": 0.0, "PBEsol": 0.03, "RPBE": 0.05}, "in r²SCAN": {"parts": [{"part": "Cu vacancy", "neighbours": {"Al": "1 at 2.02, 1 at 2.28, 2 at 2.35, 1 at 2.45, 1 at 2.49, 2 at 2.62", "Cu": "3 at 2.86"}, "neighbours in the perfect cell": {"Al": "1 at 2.45, 3 at 2.50, 4 at 2.55", "Cu": "3 at 2.85"}}, {"part": "Al on Cu's site", "neighbours": {"Al": "1 at 2.55, 1 at 2.59, 4 at 2.64, 1 at 2.76, 1 at 2.79", "Cu": "2 at 2.67, 1 at 2.96"}}], "the parts' distances from each other, from an antisite's lattice site": [5.0], "structure": {"elements, in order": "Al82Cu52", "positions": [[0.0017, -14.213, -9.9893], [0.0332, -11.8212, -8.2665], [2.1594, -13.1058, -6.7929], [0.0048, -14.2644, -4.9635], [-0.0142, -11.8487, -3.1308], [2.0645, -13.0371, -1.7429], [0.0, -14.2112, 0.0007], [0.003, -11.8389, -13.2133], [2.0603, -13.0263, -11.7407], [-2.0537, -10.6528, -9.9894], [-2.0807, -8.2822, -8.2539], [-0.0159, -9.3375, -6.7929], [-2.0969, -10.6242, -4.9633], [-2.0522, -8.2908, -3.2576], [-0.0038, -9.4545, -1.743], [-2.053, -10.6553, 0.0007], [-2.0526, -8.2882, -13.234], [0.0033, -9.4634, -11.7408], [-4.107, -7.1074, -10.0002], [2.0412, -15.4216, -8.2538], [-2.0385, -5.913, -6.7468], [-4.108, -7.1079, -4.9957], [2.048, -15.3929, -3.2575], [-2.053, -5.9216, -1.7485], [-4.1139, -7.1114, -0.0118], [2.0502, -15.3944, -13.2339], [-2.0488, -5.9191, -11.7375], [2.0671, -10.6471, -9.9909], [2.0766, -8.2826, -8.2456], [4.101, -9.4728, -6.6456], [2.3985, -10.4556, -4.6471], [2.0213, -8.2139, -3.2241], [4.0493, -9.5028, -1.9188], [2.0544, -10.6544, -0.0042], [2.0607, -8.2894, -13.238], [4.1035, -9.4714, -11.7468], [0.0085, -7.1002, -9.9794], [0.0071, -4.7321, -8.2322], [2.0498, -5.9177, -6.7407], [-0.0083, -7.1008, -4.983], [-0.0005, -4.7365, -3.2472], [2.0491, -5.8963, -1.7337], [-0.0017, -7.1058, 0.0023], [-0.0008, -4.7367, -13.2195], [2.0529, -5.9211, -11.7286], [-2.0431, -3.5468, -9.9794], [4.1194, -11.8212, -8.2456], [0.0015, -2.3701, -6.7408], [-2.0521, -3.561, -4.9829], [4.1512, -11.9034, -3.2242], [0.0198, -2.3816, -1.7338], [-2.053, -3.553, 0.0022], [4.1057, -11.8315, -13.238], [0.0003, -2.3659, -11.7286], [4.1023, -7.1143, -9.9849], [-2.0417, -15.3961, -8.2253], [-0.0003, -16.5942, -6.7429], [4.0926, -7.238, -4.9141], [-2.0555, -15.3947, -3.2378], [-0.0004, -16.5932, -1.7516], [4.0971, -7.1008, -0.0079], [-2.0497, -15.3983, -13.2228], [0.002, -16.5772, -11.7372], [2.0651, -3.5439, -9.9699], [-4.1001, -11.8309, -8.2253], [-2.0563, -13.0278, -6.721], [2.0663, -3.5432, -4.9882], [-4.1058, -11.8436, -3.2378], [-2.0707, -13.036, -1.7251], [2.055, -3.5497, 0.022], [-4.1059, -11.8369, -13.2229], [-2.0537, -13.0263, -11.7129], [-0.0083, 0.0056, -9.985], [-0.0071, -18.949, -8.2381], [-4.1168, -9.4639, -6.743], [-0.1205, 0.059, -4.914], [-0.0574, -18.978, -3.2527], [-4.116, -9.4645, -1.7517], [0.0007, -0.0057, -0.008], [-0.0054, -18.9481, -13.2481], [-4.1011, -9.4705, -11.7373], [0.1659, -11.7445, -5.7171], [2.0609, -13.0306, -9.2176], [0.0019, -11.8395, -0.7444], [2.0249, -12.954, -4.228], [0.0085, -11.8356, -10.7793], [2.0516, -13.0245, -14.1796], [-2.0638, -8.2724, -5.8028], [-0.0001, -9.4606, -9.2177], [-2.0578, -8.2886, -0.8057], [0.0483, -9.5302, -4.2282], [-2.0475, -8.2839, -10.7867], [0.0005, -9.472, -14.1797], [2.0581, -15.4119, -5.8027], [-2.0481, -5.9186, -9.1991], [2.0472, -15.3988, -0.8056], [-2.0573, -5.924, -4.1961], [2.0564, -15.3921, -10.7866], [-2.0539, -5.922, -14.1836], [2.0361, -8.2824, -5.7842], [4.1051, -9.4705, -9.1558], [2.0535, -8.2867, -0.7936], [2.054, -8.2871, -10.7935], [4.1039, -9.4711, -14.2421], [0.008, -4.7314, -5.7849], [2.0583, -5.9109, -9.1894], [-0.0013, -4.7369, -0.7888], [2.0649, -5.9129, -4.2059], [0.0055, -4.733, -10.7717], [2.047, -5.919, -14.1719], [4.0991, -11.8562, -5.7842], [0.0117, -2.3663, -9.1894], [4.1044, -11.8392, -0.7936], [0.0133, -2.3596, -4.2059], [4.1043, -11.8384, -10.7935], [-0.0009, -2.372, -14.1719], [-2.046, -15.4342, -5.7673], [-0.0046, -16.5806, -9.1958], [-2.0478, -15.3945, -0.7936], [-0.0277, -16.6143, -4.1979], [-2.0484, -15.4013, -10.7711], [-0.0014, -16.5733, -14.1842], [-4.1352, -11.8156, -5.7674], [-2.0331, -13.0143, -9.1621], [-4.1018, -11.837, -0.7937], [-2.0204, -13.0069, -4.1793], [-4.1079, -11.8341, -10.7711], [-2.0485, -13.0233, -14.1575], [0.0037, -18.9428, -5.7851], [-4.1073, -9.4745, -9.1959], [-0.0325, -18.9636, -0.8085], [-4.1482, -9.4776, -4.1978], [-0.0016, -18.9459, -10.7976], [-4.0994, -9.4755, -14.1843]]}}}, {"form": 2, "energy, eV": {"r²SCAN": 0.0, "PBEsol": 0.0, "RPBE": 0.0}, "in r²SCAN": {"parts": ["Cu vacancy", "Cu vacancy", {"part": "Al interstitial", "neighbours": {"Al": "4 at 2.61, 2 at 2.63, 2 at 2.66", "Cu": "1 at 2.72, 2 at 2.75, 1 at 2.89"}}], "the parts' distances from each other": [4.1, 2.99, 2.99], "its vibrations' entropy over form 1's, with thermal expansion, in k": 0.6, "its share of these defects at 300 °C": 0.24}}, {"form": 3, "energy, eV": {"r²SCAN": 0.03, "PBEsol": 0.03, "RPBE": 0.02}, "in r²SCAN": {"parts": ["Cu vacancy", "Cu vacancy", {"part": "Al interstitial", "neighbours": {"Al": "4 at 2.60, 2 at 2.63, 2 at 2.65", "Cu": "2 at 2.78, 2 at 2.84"}}], "the parts' distances from each other": [4.14, 2.93, 2.93], "its vibrations' entropy over form 1's, with thermal expansion, in k": 1.0, "its share of these defects at 300 °C": 0.2}}, {"form": 4, "energy, eV": {"r²SCAN": 0.03, "PBEsol": 0.08, "RPBE": 0.08}, "in r²SCAN": {"parts": ["Cu vacancy", "Al on Cu's site"], "the parts' distances from each other, from an antisite's lattice site": [4.99]}}, {"form": 5, "energy, eV": {"r²SCAN": 0.06, "PBEsol": 0.07, "RPBE": 0.03}, "in r²SCAN": {"parts": ["Cu vacancy", "Cu vacancy", "Cu vacancy", {"part": "Al interstitial", "neighbours": {"Al": "5 at 2.57 to 2.61, 3 at 2.63", "Cu": "1 at 2.71, 1 at 2.76, 1 at 2.85"}}, {"part": "Cu interstitial", "neighbours": {"Al": "1 at 2.48, 3 at 2.52, 4 at 2.54 to 2.56", "Cu": "2 at 2.88, 1 at 2.90, 1 at 2.94"}}], "the parts' distances from each other": [4.14, 4.14, 2.94, 2.92, 4.1, 2.95, 5.02, 2.98, 2.91, 4.17], "its vibrations' entropy over form 1's, with thermal expansion, in k": 1.0, "its share of these defects at 300 °C": 0.26}}, {"form": 6, "energy, eV": {"r²SCAN": 0.06, "PBEsol": 0.11, "RPBE": 0.11}, "in r²SCAN": {"parts": ["Cu vacancy", "Al on Cu's site"], "the parts' distances from each other, from an antisite's lattice site": [4.14], "its vibrations' entropy over form 1's, with thermal expansion, in k": 0.2, "its share of these defects at 300 °C": 0.05}}, {"form": 7, "energy, eV": {"r²SCAN": 0.07, "PBEsol": 0.12, "RPBE": 0.13}, "in r²SCAN": {"parts": ["Cu vacancy", "Al on Cu's site"], "the parts' distances from each other, from an antisite's lattice site": [4.1], "its vibrations' entropy over form 1's, with thermal expansion, in k": 0.0, "its share of these defects at 300 °C": 0.07}}, {"form": 8, "energy, eV": {"r²SCAN": 0.3, "PBEsol": 0.2, "RPBE": 0.23}, "in r²SCAN": {"parts": ["Cu vacancy", "Cu vacancy", {"part": "Al interstitial", "neighbours": {"Al": "1 at 2.60, 4 at 2.64, 1 at 2.67, 1 at 2.74, 1 at 2.75", "Cu": "1 at 2.70, 1 at 2.76, 1 at 2.79, 1 at 2.81, 1 at 3.02, 1 at 3.04"}}], "the parts' distances from each other": [4.14, 3.91, 6.95]}}, {"form": 9, "energy, eV": {"r²SCAN": 0.33, "PBEsol": 0.25, "RPBE": 0.27}, "in r²SCAN": {"parts": ["Cu vacancy", "Cu vacancy", {"part": "Al interstitial", "neighbours": {"Al": "2 at 2.61, 2 at 2.64, 2 at 2.66, 1 at 2.71, 1 at 2.74", "Cu": "2 at 2.74, 1 at 2.79, 2 at 2.88, 1 at 3.09"}}], "the parts' distances from each other": [4.1, 3.92, 3.92]}}, {"form": 10, "energy, eV": {"r²SCAN": 0.67, "PBEsol": 0.44, "RPBE": 0.27}, "in r²SCAN": {"parts": ["Cu vacancy", "Cu vacancy", "Cu vacancy", {"part": "Cu on Al's site", "site's multiplicity and symmetry": "2, 3m."}, {"part": "Al interstitial", "neighbours": {"Cu": "1 at 2.45, 1 at 2.63", "Al": "1 at 2.60, 2 at 2.64, 1 at 2.66, 1 at 2.69, 1 at 2.72, 1 at 3.05"}}, {"part": "Al interstitial", "neighbours": {"Cu": "1 at 2.40, 1 at 2.62", "Al": "1 at 2.60, 2 at 2.64, 1 at 2.68, 1 at 2.70, 1 at 2.73, 1 at 2.98"}}], "dumbbell": "Al and Al share Al's site, 2.66 Å apart along about ⟨100⟩. Al and Al share Al's site, 2.64 Å apart along about ⟨110⟩. Al and Al share Al's site, 2.64 Å apart along about ⟨110⟩. Al and Al share Al's site, 2.70 Å apart along about ⟨010⟩.", "the parts' distances from each other, from an antisite's lattice site": [4.14, 4.14, 2.45, 2.47, 2.52, 4.1, 2.55, 2.43, 2.49, 2.55, 4.64, 3.31, 2.14, 2.2, 2.64], "other atoms far off any site, with that distance": [["Al", 1.51]]}}, {"form": 11, "energy, eV": {"r²SCAN": 0.85, "PBEsol": 0.86, "RPBE": 0.67}, "in r²SCAN": {"parts": [{"part": "Al vacancy", "site's multiplicity and symmetry": "2, 3m."}, "Cu vacancy", "Al on Cu's site", {"part": "Al interstitial", "neighbours": {"Cu": "1 at 2.60, 1 at 2.63, 1 at 3.01, 1 at 3.19", "Al": "3 at 2.61, 1 at 2.63, 1 at 2.70, 1 at 2.72, 1 at 2.76, 1 at 2.81"}}], "the parts' distances from each other, from an antisite's lattice site": [4.78, 2.45, 2.14, 4.1, 3.17, 2.83]}}], "hops, with energies likewise": [{"hop": 1, "from form": 7, "to form": 7, "moves": ["Al goes 2.2 Å, from Al's site to Cu's site", "Al goes 2.2 Å along about ⟨-221⟩, from Cu's site to Al's site"], "saddle, eV": {"r²SCAN": 0.41, "PBEsol": 0.45, "RPBE": 0.36}}, {"hop": 2, "from form": 1, "to form": 1, "moves": ["Al goes 1.82 Å, from Al's site to Cu's site", "Al goes 1.82 Å, from Cu's site to Al's site"], "saddle, eV": {"r²SCAN": 0.45, "PBEsol": 0.33, "RPBE": 0.3}}, {"hop": 3, "from form": 6, "to form": 8, "moves": ["Al goes 2.29 Å along about ⟨001⟩, from Al's site to off the sites", "Al goes 2.1 Å, from Cu's site to Al's site"], "saddle, eV": {"r²SCAN": 0.74, "PBEsol": 0.62, "RPBE": 0.55}, "r²SCAN Vineyard prefactor from form 1, THz": 54.0}, {"hop": 4, "from form": 5, "to form": 10, "moves": ["Cu goes 2.22 Å along about ⟨-221⟩, from off the sites to Al's site", "Al goes 2.09 Å, from Al's site to off the sites", "Al goes 1.5 Å, from Al's site to off the sites"], "saddle, eV": {"r²SCAN": 0.76, "PBEsol": 0.52, "RPBE": 0.3}}, {"hop": 5, "from form": 3, "to form": 10, "moves": ["Cu goes 2.23 Å, from Cu's site to Al's site", "Al goes 2.02 Å, from Al's site to off the sites", "Al goes 1.46 Å, from Al's site to off the sites"], "saddle, eV": {"r²SCAN": 0.82, "PBEsol": 0.6, "RPBE": 0.4}}, {"hop": 6, "from form": 11, "to form": 2, "moves": ["Al goes 2.04 Å, from Cu's site to Al's site"], "saddle, eV": {"r²SCAN": 0.87, "PBEsol": 0.82, "RPBE": 0.64}}, {"hop": 7, "from form": 3, "to form": 8, "moves": ["Al goes 2.21 Å along about ⟨001⟩, from Al's site to off the sites", "Al goes 2.13 Å, from off the sites to Al's site"], "saddle, eV": {"r²SCAN": 0.89, "PBEsol": 0.6, "RPBE": 0.58}, "r²SCAN Vineyard prefactor from form 1, THz": 330.0}, {"hop": 8, "from form": 7, "to form": 9, "moves": ["Al goes 2.45 Å along about ⟨001⟩, from Al's site to off the sites", "Al goes 2.29 Å, from Cu's site to Al's site"], "saddle, eV": {"r²SCAN": 0.91, "PBEsol": 0.79, "RPBE": 0.72}}, {"hop": 9, "from form": 7, "to form": 11, "moves": ["Al goes 2.15 Å along about ⟨-221⟩, from Al's site to off the sites"], "saddle, eV": {"r²SCAN": 1.02, "PBEsol": 0.97, "RPBE": 0.83}}, {"hop": 10, "from form": 2, "to form": 5, "moves": ["Cu goes 2.92 Å along about ⟨1-11⟩, from Cu's site to off the sites", "Al swings aside and back"], "saddle, eV": {"r²SCAN": 1.02, "PBEsol": 0.83, "RPBE": 0.63}, "r²SCAN Vineyard prefactor from form 1, THz": 5.2}, {"hop": 11, "from form": 1, "to form": 9, "moves": ["Cu goes 2.84 Å along about ⟨1-11⟩, from Cu's site to Cu's site", "Al goes 2.13 Å, from Cu's site to Al's site", "Al goes 2.05 Å, from Al's site to off the sites"], "saddle, eV": {"r²SCAN": 1.78, "PBEsol": 1.55, "RPBE": 1.34}, "r²SCAN Vineyard prefactor from form 1, THz": 390.0}], "directions": {"in the basal plane": {"the hops in one period of r²SCAN's route, each in some orientation and sense": [10, 4, 5, 7, 3, 3, 7, 5, 4, 10, 10, 4, 5, 7, 3, 3, 7, 5, 4, 10], "limiting hop": {"r²SCAN": 10, "PBEsol": 10, "RPBE": 10}, "migration barrier, eV": {"r²SCAN": 1.02, "PBEsol": 0.83, "RPBE": 0.63, "spread": "0.39 eV, or 47% of their mean size"}, "activation energy, with its formation, eV": {"r²SCAN": 2.61, "PBEsol": 2.26, "RPBE": 1.79, "spread": "0.82 eV, or 37% of their mean size"}, "r²SCAN migration volume": 4.2, "rates": {"r²SCAN unstable mode, i THz": 1.9, "r²SCAN Vineyard prefactor from form 1, in the fixed cell, THz": 5.2, "prefactor with thermal expansion, as used, THz": 26.0, "prefactor in a method with another limiting hop or lowest form, from r²SCAN's vibrations of those, with thermal expansion, as used, THz": {"PBEsol": 15.0, "RPBE": 15.0}, "log10 of the passages over one such saddle each way, per second, over the number of defects in the lowest form": {"100 °C": {"r²SCAN": -0.4, "PBEsol": 2.0, "RPBE": 4.6, "spread": 5.0}, "300 °C": {"r²SCAN": 4.4, "PBEsol": 5.9, "RPBE": 7.6, "spread": 3.2}, "400 °C": {"r²SCAN": 5.8, "PBEsol": 7.0, "RPBE": 8.4, "spread": 2.6}}}, "log10 of the defect's own diffusion coefficient at 300 °C, in cm²/s": {"r²SCAN": -12.4, "PBEsol": -10.6, "RPBE": -9.0}, "limiting saddle, in r²SCAN": {"moving atoms": [{"element": "Cu", "off the straight line": 0.74, "neighbours": {"Al": "1 at 2.38, 2 at 2.41, 1 at 2.46, 1 at 2.62", "Cu": "1 at 2.67, 1 at 2.75"}}, {"element": "Al", "off the straight line": 1.08, "neighbours": {"Cu": "1 at 2.41, 2 at 2.50", "Al": "1 at 2.56, 1 at 2.57, 1 at 2.65, 1 at 2.70, 1 at 2.76"}}], "structure": {"elements, in order": "Al82Cu52", "positions": [[0.065, -14.2192, -10.0271], [0.0922, -12.1433, -8.3574], [2.0188, -13.1329, -6.7696], [0.0234, -14.108, -5.0283], [-0.0278, -11.8874, -3.3479], [2.0445, -13.0411, -1.7375], [0.0081, -14.2128, 0.0157], [0.0036, -11.8555, -13.239], [2.0526, -13.0582, -11.6275], [-1.9286, -10.6074, -9.9008], [-2.2417, -8.2832, -8.2844], [0.0718, -8.3656, -7.2024], [-2.1097, -10.7504, -4.8144], [-2.0763, -8.2934, -3.2554], [-0.0266, -9.51, -1.7593], [-2.0286, -10.6771, 0.0041], [-2.0329, -8.3133, -13.2277], [0.0056, -9.481, -11.6077], [-4.1072, -7.131, -10.027], [2.0608, -15.381, -8.2619], [-2.0189, -5.9848, -6.7339], [-4.0538, -7.1477, -5.0075], [2.0586, -15.3985, -3.2338], [-2.0547, -5.9376, -1.7473], [-4.1018, -7.1255, 0.0099], [2.057, -15.411, -13.227], [-2.0543, -5.9502, -11.7386], [1.9773, -10.7198, -10.0316], [2.3813, -8.0386, -8.2856], [4.2361, -9.4678, -6.7277], [1.9487, -10.6962, -4.8156], [2.0173, -8.299, -3.2551], [4.0912, -9.4869, -1.753], [2.0284, -10.6871, 0.003], [2.0486, -8.3157, -13.2248], [4.1235, -9.4931, -11.7476], [0.0329, -7.3134, -9.7546], [-0.0082, -4.7407, -8.2153], [2.0837, -5.826, -6.7133], [0.0126, -7.0858, -4.8795], [0.0064, -4.7391, -3.2173], [2.0549, -5.9412, -1.7238], [-0.0015, -7.1443, 0.0001], [-0.0039, -4.7649, -13.1799], [2.0404, -5.9538, -11.7165], [-2.1716, -3.5206, -9.9165], [4.0195, -11.9127, -8.2777], [-0.0865, -2.3588, -6.7205], [-2.0469, -3.5472, -4.9846], [4.1107, -11.8656, -3.2491], [-0.0075, -2.3899, -1.7114], [-2.0587, -3.5612, 0.0134], [4.0934, -11.8674, -13.2145], [-0.0032, -2.3863, -11.7045], [4.1431, -7.1015, -10.0923], [-2.0076, -15.2996, -8.2268], [0.0097, -16.5697, -6.7479], [4.1246, -7.0719, -4.9998], [-2.0515, -15.4224, -3.2221], [0.0077, -16.5901, -1.7617], [4.0848, -7.1348, 0.0126], [-2.0607, -15.4149, -13.2088], [0.0098, -16.5978, -11.7505], [2.0305, -3.5329, -10.0312], [-4.1452, -11.9055, -8.2265], [-1.9732, -12.8143, -6.698], [2.0501, -3.5708, -4.9803], [-4.1188, -11.8912, -3.2102], [-2.0554, -13.0653, -1.7293], [2.0472, -3.5777, 0.0109], [-4.1039, -11.8609, -13.2061], [-2.047, -13.0359, -11.751], [0.0014, -0.0298, -9.9976], [0.0259, -18.9375, -8.2624], [-4.1233, -9.5405, -6.7248], [-0.0594, -0.0307, -4.9657], [-0.0176, -18.952, -3.2432], [-4.1175, -9.4954, -1.7498], [-0.0064, -0.0269, 0.0099], [0.009, -18.9694, -13.2401], [-4.0813, -9.4906, -11.744], [1.7757, -10.4465, -7.4103], [-0.0065, -11.8689, -0.8458], [2.0704, -13.059, -4.1938], [-0.0217, -11.8794, -10.8117], [2.0564, -13.0476, -14.1348], [-2.0042, -8.4264, -5.8143], [-0.5451, -10.6224, -6.6047], [-2.0664, -8.3074, -0.8023], [-0.0624, -9.4783, -4.2371], [-2.042, -8.2984, -10.7834], [0.0037, -9.4896, -14.1325], [2.0628, -15.4467, -5.7723], [-2.0485, -5.9218, -9.2243], [2.0503, -15.4168, -0.7849], [-2.0544, -5.911, -4.1879], [2.0544, -15.4374, -10.7881], [-2.0436, -5.9376, -14.1926], [2.139, -8.2648, -5.7897], [4.1197, -9.511, -9.2199], [2.0369, -8.3223, -0.8042], [4.0714, -9.4732, -4.1929], [2.0864, -8.3257, -10.7872], [4.0975, -9.5019, -14.1941], [-0.0136, -4.727, -5.768], [2.0891, -5.8181, -9.2144], [-0.0084, -4.766, -0.7558], [2.0648, -5.9245, -4.1589], [-0.0369, -4.8048, -10.7038], [2.0405, -5.9372, -14.1642], [3.9761, -11.8201, -5.8178], [-0.0466, -2.4061, -9.1871], [4.0948, -11.8508, -0.7894], [0.0143, -2.3966, -4.1659], [4.0965, -11.8472, -10.7651], [0.0019, -2.3983, -14.1469], [-1.9907, -15.3006, -5.7837], [0.0093, -16.5709, -9.1953], [-2.0403, -15.4273, -0.7607], [0.0244, -16.5576, -4.2214], [-2.0446, -15.3879, -10.7629], [-0.0072, -16.5956, -14.2013], [-4.1849, -11.8718, -5.7601], [-2.0762, -13.0128, -9.2326], [-4.0979, -11.8565, -0.7634], [-2.0792, -13.1065, -4.1531], [-4.055, -11.8212, -10.7597], [-2.0632, -13.0525, -14.185], [0.0396, -18.9362, -5.7782], [-4.1192, -9.5444, -9.2051], [-0.0062, -18.9599, -0.7912], [-4.1466, -9.5046, -4.19], [0.0201, -18.9762, -10.8091], [-4.0957, -9.5009, -14.1978]]}}}, "along c": {"the hops in one period of r²SCAN's route, each in some orientation and sense": [11, 8, 9, 6, 10, 4, 5, 5, 4, 10, 6, 9, 8, 11, 2], "limiting hop": {"r²SCAN": 11, "PBEsol": 11, "RPBE": 11}, "migration barrier, eV": {"r²SCAN": 1.78, "PBEsol": 1.55, "RPBE": 1.34, "spread": "0.44 eV, or 28% of their mean size"}, "activation energy, with its formation, eV": {"r²SCAN": 3.37, "PBEsol": 2.98, "RPBE": 2.5, "spread": "0.87 eV, or 30% of their mean size"}, "r²SCAN migration volume": 1.9, "rates": {"r²SCAN unstable mode, i THz": 2.2, "r²SCAN Vineyard prefactor from form 1, in the fixed cell, THz": 390.0, "prefactor with thermal expansion, as used, THz": 820.0, "prefactor in a method with another limiting hop or lowest form, from r²SCAN's vibrations of those, with thermal expansion, as used, THz": {"PBEsol": 470.0, "RPBE": 470.0}, "log10 of the passages over one such saddle each way, per second, over the number of defects in the lowest form": {"100 °C": {"r²SCAN": -9.1, "PBEsol": -6.2, "RPBE": -3.4, "spread": 5.7}, "300 °C": {"r²SCAN": -0.7, "PBEsol": 1.1, "RPBE": 2.9, "spread": 3.6}, "400 °C": {"r²SCAN": 1.6, "PBEsol": 3.1, "RPBE": 4.6, "spread": 3.0}}}, "log10 of the defect's own diffusion coefficient at 300 °C, in cm²/s": {"r²SCAN": -16.5, "PBEsol": -14.3, "RPBE": -12.7}, "limiting saddle, in r²SCAN": {"moving atoms": [{"element": "Cu", "off the straight line": 1.0, "neighbours": {"Al": "1 at 2.42, 2 at 2.46, 1 at 2.60, 1 at 2.75, 1 at 2.84", "Cu": "1 at 2.52, 1 at 2.77"}}, {"element": "Al", "off the straight line": 0.07, "neighbours": {"Cu": "2 at 2.48, 1 at 2.60", "Al": "2 at 2.58, 1 at 2.64, 1 at 2.67, 1 at 2.88, 1 at 2.94"}}, {"element": "Al", "off the straight line": 0.08, "neighbours": {"Cu": "1 at 2.42, 1 at 2.66, 1 at 2.75, 1 at 2.87, 1 at 2.96, 1 at 3.00", "Al": "1 at 2.60, 2 at 2.61, 1 at 2.64, 1 at 2.66, 1 at 2.68, 1 at 2.72"}}], "structure": {"elements, in order": "Al82Cu52", "positions": [[0.0155, -14.2023, -9.9733], [0.0793, -11.7773, -8.1594], [2.2059, -13.1861, -6.8163], [0.0028, -14.1529, -5.0451], [-0.2337, -11.9903, -3.2586], [2.0774, -13.1458, -1.7316], [-0.0084, -14.187, -0.0112], [-0.0124, -11.837, -13.2239], [2.0644, -13.0094, -11.7447], [-2.0073, -10.6362, -9.9665], [-2.0249, -8.2963, -8.2515], [0.1643, -9.1334, -6.7523], [-1.9411, -10.6873, -5.054], [-2.0493, -8.28, -3.273], [-0.1345, -9.3835, -1.6957], [-2.0426, -10.6623, 0.0017], [-2.0457, -8.2727, -13.2253], [0.0125, -9.4601, -11.7181], [-4.0961, -7.0996, -10.0098], [2.0466, -15.4486, -8.2747], [-2.0376, -5.9148, -6.7546], [-4.0879, -7.11, -5.0216], [2.0231, -15.4062, -3.2932], [-2.0529, -5.905, -1.7678], [-4.1173, -7.0986, 0.0106], [2.0539, -15.3815, -13.2421], [-2.0352, -5.9042, -11.746], [2.0866, -10.6417, -9.9952], [2.1728, -8.2446, -8.2179], [4.1733, -9.469, -6.7175], [1.9271, -10.6661, -2.625], [2.0077, -8.0986, -3.3126], [4.1677, -9.3769, -1.9113], [2.034, -10.6395, 0.0975], [2.0583, -8.26, -13.2494], [4.1065, -9.4654, -11.7627], [0.0296, -7.0934, -9.987], [0.0248, -4.7197, -8.2251], [2.03, -6.0, -6.7157], [0.0595, -7.1005, -4.962], [-0.0027, -4.6832, -3.2474], [2.0372, -5.8726, -1.7328], [0.0127, -7.0923, 0.0062], [0.008, -4.7226, -13.2167], [2.0637, -5.9062, -11.7236], [-2.0311, -3.5411, -9.9848], [4.1277, -11.8192, -8.2657], [-0.0042, -2.3359, -6.7366], [-2.0754, -3.5281, -4.9626], [4.1929, -11.7746, -3.3117], [-0.025, -2.3409, -1.7436], [-2.053, -3.5191, 0.0013], [4.1276, -11.8364, -13.2578], [0.0207, -2.3549, -11.727], [4.1119, -7.0994, -10.0148], [-2.0516, -15.3736, -8.2057], [-0.0113, -16.5911, -6.7644], [3.9735, -7.374, -5.0004], [-2.0655, -15.4114, -3.238], [-0.009, -16.5864, -1.7863], [4.0899, -7.1011, -0.0115], [-2.0469, -15.3827, -13.2133], [0.0094, -16.565, -11.7518], [2.0906, -3.5258, -9.961], [-4.0684, -11.8363, -8.2124], [-1.9596, -12.9893, -6.689], [2.0276, -3.5368, -5.0503], [-4.1255, -11.8348, -3.2427], [-2.1298, -13.0616, -1.7129], [2.056, -3.54, 0.0319], [-4.0945, -11.8284, -13.2111], [-2.0344, -13.0143, -11.6895], [0.0182, 0.0117, -9.995], [0.0405, -18.94, -8.2632], [-4.0615, -9.4551, -6.7538], [-0.0809, 0.0843, -4.9679], [0.0156, -18.9576, -3.3057], [-4.1072, -9.4579, -1.771], [-0.0084, 0.0092, -0.0106], [0.0006, -18.9394, -13.2565], [-4.0871, -9.4597, -11.7455], [0.7869, -11.3805, -5.6452], [2.0704, -13.0297, -9.2304], [0.0047, -11.8318, -0.8356], [2.0393, -12.9325, -4.1765], [0.0285, -11.8312, -10.7482], [2.0447, -13.0158, -14.1756], [-2.005, -8.2778, -5.8005], [0.0593, -9.4439, -9.1822], [-2.099, -8.2503, -0.7882], [0.0925, -9.5082, -4.1656], [-2.0408, -8.2673, -10.7856], [-0.0124, -9.4555, -14.1472], [2.0408, -15.4321, -5.818], [-2.0287, -5.9211, -9.2072], [2.0429, -15.4238, -0.8078], [-2.0352, -5.9111, -4.2178], [2.0661, -15.3819, -10.8044], [-2.044, -5.9037, -14.2005], [2.7583, -9.9317, -4.7724], [4.14, -9.4619, -9.1966], [2.0524, -8.296, -0.8553], [2.0655, -8.2782, -10.7925], [4.1079, -9.4625, -14.2381], [-0.017, -4.7234, -5.7832], [2.074, -5.8881, -9.1841], [-0.012, -4.7108, -0.7874], [2.0572, -5.8483, -4.218], [0.0194, -4.7196, -10.7661], [2.0568, -5.9009, -14.1662], [4.0529, -11.8218, -5.8114], [0.032, -2.3586, -9.1882], [4.0725, -11.7866, -0.8448], [-0.0021, -2.324, -4.2175], [4.1233, -11.8308, -10.8079], [0.0168, -2.3605, -14.1731], [-2.0532, -15.4693, -5.7505], [-0.0075, -16.5725, -9.2108], [-2.0465, -15.4004, -0.784], [-0.0712, -16.6096, -4.2562], [-2.0336, -15.3883, -10.7603], [-0.0079, -16.5587, -14.2061], [-4.081, -11.7995, -5.7625], [-1.9886, -12.9891, -9.1303], [-4.1212, -11.8219, -0.7861], [-2.1536, -13.0819, -4.1886], [-4.0811, -11.8162, -10.7575], [-2.0526, -13.0193, -14.1373], [0.0413, -18.9186, -5.8207], [-4.0671, -9.4744, -9.2055], [0.005, -18.9315, -0.8204], [-4.0577, -9.4997, -4.2297], [0.007, -18.9382, -10.8132], [-4.0897, -9.4727, -14.1961]]}}}}, "for reference, copper's vacancy, calculated alike": {"migration barrier, eV": {"r²SCAN": 0.81, "PBEsol": 0.82, "RPBE": 0.69}, "activation energy, with its formation, eV": {"r²SCAN": 1.96, "PBEsol": 2.07, "RPBE": 1.68}}, "doubts": ["Some of these results are doubtful; see the notes after them."], "notes_on_the_results": {"doubts": ["The potential's search left paths untried or unsettled that might be lower."]}, "run_times": ["r²SCAN relaxation of the crystal, and its stresses in each functional, in our DFT code (5 atoms): 95 s on 16 vCPUs (AMD EPYC).", "r²SCAN relaxation in our DFT code (135 atoms): 7 s on one H200.", "r²SCAN single point, with a search for lower electronic states, in our DFT code (135 atoms): 26 s on one H200.", "PBEsol single point, with a search for lower electronic states, in our DFT code (135 atoms): 17 s on one H200.", "RPBE single point, with a search for lower electronic states, in our DFT code (135 atoms): 14 s on one H200.", "r²SCAN vibrations in our DFT code, 2 runs (135 atoms): 13 to 18 s each on one H200.", "search for forms and paths on a learned potential (134 atoms): 8,786 s on 16 vCPUs (AMD EPYC).", "r²SCAN single points on proposed structures in our DFT code, 9 runs (134 atoms): 360 to 1,262 s each on 16 vCPUs (AMD EPYC, Intel Xeon).", "r²SCAN relaxation in our DFT code, 9 runs (134 atoms): 46 to 453 s each on 16 vCPUs (AMD EPYC, Intel Xeon).", "r²SCAN climbing-image elastic band in our DFT code, 9 runs (134 atoms): 320 to 2,166 s each on 16 vCPUs (AMD EPYC, Intel Xeon, Intel Xeon 6975P-C, Intel Xeon Platinum 8124M).", "r²SCAN relaxation in our DFT code, 5 runs (134 atoms): 9 to 19 s each on one H100.", "r²SCAN climbing-image elastic band in our DFT code, 7 runs (134 atoms): 24 to 32 s each on one H100.", "r²SCAN single point, with a search for lower electronic states, in our DFT code, 20 runs (134 atoms): 387 to 1,489 s each on 16 vCPUs (AMD EPYC, AMD EPYC 9755, AMD EPYC 9R45, Intel Xeon, Intel Xeon 6975P-C, Intel Xeon Platinum 8375C).", "PBEsol single point, with a search for lower electronic states, in our DFT code, 19 runs (134 atoms): 179 to 708 s each on 16 vCPUs (AMD EPYC, Intel Xeon, Intel Xeon 6975P-C, Intel Xeon Platinum 8124M).", "RPBE single point, with a search for lower electronic states, in our DFT code, 21 runs (134 atoms): 162 to 752 s each on 16 vCPUs (AMD EPYC, AMD EPYC 9755, AMD EPYC 9R45, Intel Xeon, Intel Xeon 6975P-C).", "r²SCAN single point, with a search for lower electronic states, in our DFT code, 2 runs (134 atoms): 26 to 30 s each on one H100.", "PBEsol single point, with a search for lower electronic states, in our DFT code, 3 runs (134 atoms): 20 to 29 s each on one H100.", "RPBE single point, with a search for lower electronic states, in our DFT code (134 atoms): 19 s on one H100.", "r²SCAN vibrations, for some of the atoms, in our DFT code, 8 runs (134 atoms): 124 to 153 s each on one H100.", "r²SCAN vibrations, for some of the atoms, in our DFT code, 16 runs (134 atoms): 3,468 to 16,231 s each on 16 vCPUs (AMD EPYC, AMD EPYC 9755, Intel Xeon, Intel Xeon 6975P-C).", "search for forms and paths on a learned potential (134 atoms): 8,079 s on 32 vCPUs (AMD EPYC).", "r²SCAN single points on proposed structures in our DFT code, 2 runs (134 atoms): 12 to 18 s each on one H100."]}